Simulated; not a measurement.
{"formula": "Sr4AlGe3", "space_group": "Pmm2", "property": "plasma frequency and Fermi velocity", "method": {"name": "r²SCAN", "program": "The DFT code and BoltzTraP2 26.3.1", "known_error": "In our tests on 28 metals, its plasma frequencies missed the measured ones by 13% in the median and were mostly too high, most of all in the magnets Fe and FeSn, at 1.7 and 2.6 times the measured."}, "notes": ["BoltzTraP2 interpolated the bands from 403 irreducible k-points. The sums over the Fermi surface are at 300 K, without spin–orbit coupling. The plasma frequency is Drude's, unscreened. All electrons are taken to have one mean free path λ, which isn't calculated. Correlations that make electrons heavier are left out."], "structure": {"cell": {"a": 4.252, "b": 4.834, "c": 11.62}, "sites": [["Sr", "1a", 0, 0, 0], ["Sr", "1b", 0, 0.5, 0.4882], ["Sr", "1c", 0.5, 0, 0.2676], ["Sr", "1d", 0.5, 0.5, 0.7725], ["Al", "1a", 0, 0, 0.6904], ["Ge", "1b", 0, 0.5, 0.2013], ["Ge", "1c", 0.5, 0, 0.5595], ["Ge", "1d", 0.5, 0.5, 0.065]], "relaxed_in": "r²SCAN", "starting_structure": "a guess, made by putting other elements into a structure that a learned potential had relaxed, and scaling its cell"}, "values": {"plasma_frequency_eV": 2.18, "rms_fermi_velocity_1e5_m_per_s": 4.55, "resistivity_times_mean_free_path_1e-16_ohm_m2": 50.7, "lowest_plasma_frequency_eV": 0.46, "highest_plasma_frequency_eV": 2.94, "resistivity_times_mean_free_path_along_best_axis_1e-16_ohm_m2": 27.2, "resistivity_times_mean_free_path_along_worst_axis_1e-16_ohm_m2": 729}, "ground_state": {"method": "r²SCAN", "program": "dft", "energy_above_hull_meV_per_atom": 25, "magnetic_order": "none"}, "notes_on_the_results": {"notes": ["The plasma frequency is 2.94 eV along b, 2.33 along a and 0.46 along c, with a root mean square of 2.18. On their own k-mesh, these sums have 0.26 states per eV and atom at the Fermi level.", "The resistivity times λ is 27.2 × 10⁻¹⁶ Ω m² along b, 47.4 along a and 729 along c, with a harmonic mean of 50.7."]}, "run_times": {"this_property": ["r²SCAN single point with band energies (8 atoms, 192 k-points, bands at 64 k-points): 21 s on 4 vCPUs (AMD EPYC).", "r²SCAN single point with band energies, 4 runs (8 atoms, 192 k-points): from 12 s (bands at 168 k-points) to 18 s (bands at 320 k-points) on 16 vCPUs (AMD EPYC), summing to 63 s.", "BoltzTraP2, band interpolation and Boltzmann transport, 3 runs (8 atoms, 4 bands): from 3 s (64 irreducible k-points) to 3 s (403 irreducible k-points) on 4 vCPUs (Intel Xeon), summing to 9 s.", "Together these used 19 vCPU-minutes."]}}